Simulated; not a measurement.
{"series": "Adsorption of CCTBA on H-ended (100) faces", "what_changes": "the semiconductor", "about": "These values are gathered from the members' own records, and the series may have further members that aren't given here. A pair of members is compared in the methods that have both. The methods disagree on it if two put it in opposite orders, each by more than any stated margin, and it's otherwise too close to tell if one is within that margin. Signs are counted likewise. A percentage is null where the mean size is within the margin. Agreement between methods doesn't show that they're right.", "quantities": [{"quantity": "adsorption energy, in eV", "methods_and_checks": ["Plane-wave PAW DFT, with one adsorbate in a periodic slab's cell. A learned potential proposed the poses, r²SCAN+rVV10 relaxed the best, and the other functionals took its lowest structure, which they relaxed again on metals and left as it was elsewhere, so another form may be lower in them. Each value is for the lowest structure found in which the adsorbate stays whole, counted from the clean slab and the free adsorbate, and is negative for binding. A member that reacted in every start, or in effect in its lowest structure, is missing. Reactions weren't searched for and no barrier was calculated, so a member with no remark on a lower product may be only metastable too. Members can also differ in their cell, as each one's coverage shows, and unlike surfaces in their slab's thickness and in how fully they're ended."], "members": [{"member": "Si(100)-(2×1), with one H on each dimer atom", "note": "0.4 per nm²; no bond to the surface; its class is unchecked against measurements", "r²SCAN+rVV10": -0.59, "rev-vdW-DF2": -0.57, "RPBE-D3": -0.56, "HSE06-D3": -0.73, "ωB97M-V": -0.72}, {"member": "Si₀.₅Ge₀.₅(100)-(2×1), with one H on each dimer atom", "note": "0.4 per nm²; no bond to the surface; its class is unchecked against measurements", "r²SCAN+rVV10": -0.62, "rev-vdW-DF2": -0.53, "RPBE-D3": -0.53, "HSE06-D3": -0.73, "ωB97M-V": -0.75}, {"member": "Ge(100)-(2×1), with one H on each dimer atom", "note": "0.8 per nm²; no bond to the surface; its class is unchecked against measurements", "r²SCAN+rVV10": -0.65, "rev-vdW-DF2": -0.54, "RPBE-D3": -0.57, "HSE06-D3": -0.78, "ωB97M-V": -0.78}], "agreement": {"margin": 0.05, "all methods": {"on_each_member's_sign": {"agree": 3, "disagree": 0}, "on_each_pair's_order": {"agree": 0, "disagree": 0, "too_close_to_tell": 3}}, "rev-vdW-DF2 against r²SCAN+rVV10": {"on_each_member's_sign": {"agree": 3, "disagree": 0}, "on_each_pair's_order": {"agree": 0, "disagree": 0, "too_close_to_tell": 3}, "mean_difference": 0.0733, "mean_absolute_difference_as_percent_of_the_mean_size": 11.8, "mean_absolute_difference_in_changes_between_members_as_percent_of_their_mean_size": null}, "RPBE-D3 against r²SCAN+rVV10": {"on_each_member's_sign": {"agree": 3, "disagree": 0}, "on_each_pair's_order": {"agree": 0, "disagree": 0, "too_close_to_tell": 3}, "mean_difference": 0.0667, "mean_absolute_difference_as_percent_of_the_mean_size": 10.8, "mean_absolute_difference_in_changes_between_members_as_percent_of_their_mean_size": null}, "HSE06-D3 against r²SCAN+rVV10": {"on_each_member's_sign": {"agree": 3, "disagree": 0}, "on_each_pair's_order": {"agree": 0, "disagree": 0, "too_close_to_tell": 3}, "mean_difference": -0.127, "mean_absolute_difference_as_percent_of_the_mean_size": 20.4, "mean_absolute_difference_in_changes_between_members_as_percent_of_their_mean_size": null}, "ωB97M-V against r²SCAN+rVV10": {"on_each_member's_sign": {"agree": 3, "disagree": 0}, "on_each_pair's_order": {"agree": 1, "disagree": 0, "too_close_to_tell": 2}, "mean_difference": -0.13, "mean_absolute_difference_as_percent_of_the_mean_size": 21.0, "mean_absolute_difference_in_changes_between_members_as_percent_of_their_mean_size": null}}}]}